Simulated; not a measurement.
{"formula": "LaPt3B", "space_group": "Imma", "property": "orbital make-up of the electronic states", "method": {"name": "r²SCAN, with Löwdin's projections of the states", "program": "our DFT code", "known_error": "In our tests on 61 crystals, our DFT code and VASP agreed within 0.05 eV on a centre and 1 point on a share nine times in ten, but another choice of orbitals often changes a share by 10 to 60% of itself, and typically moves a centre by 0.1 eV, or by 0.3 for an early metal's d and 0.7 for a metal's p."}, "notes": ["Our DFT code projects the states on free atoms' orbitals, made orthogonal by Löwdin's method, and our own script averages over energy, so counts and shares are approximate.", "A shell's centre is the mean energy of the middle 80% of its filled states, over all its element's atoms, and its marks are the means around their 10% and 90% points. Its count includes its share of the bonds, so a formally empty shell has one too.", "Energies are from the Fermi level, and states are counted down to −12 eV, or −17 for La 5d and B 2p. A shell may have gaps between its marks, so its centre is a mean and needn't be a level. Weight in a distant band can pull a mark far out, and the centre too.", "Densities of states are of both spins, and are converged to about 5%, except beside narrow peaks and in dips. Those at the Fermi level are averaged over about 0.1 eV, so beside a steep edge they take in its tail.", "The rest of the states lies in shells that aren't named, such as most elements' outer s, or in no orbital, as between the atoms. Most metals' empty p shells aren't projected on, so their neighbours' counts and shares take in part of that weight.", "The d shell of La is wide enough to take in part of the neighbours' states, so its weight in the filled states and at the Fermi level can be too high.", "The f shell of La is empty in the free atom, so its count is mixed in from other states, and its weight in the filled states and at the Fermi level depends much on the projection.", "These states are calculated without spin–orbit coupling, which would split Pt 5d."], "caution": "The crystal's structure or ground state is in some doubt; see the notes after the results.", "values": {"filled_shells": {"La 5d": {"electrons_per_atom": 2.0, "centre_eV": -3.04, "lower_mark_eV": -6.0, "upper_mark_eV": -0.4}, "La 4f": {"electrons_per_atom": 0.2, "centre_eV": -2.51, "lower_mark_eV": -5.0, "upper_mark_eV": -0.5}, "Pt 5d": {"electrons_per_atom": 8.9, "centre_eV": -3.8, "lower_mark_eV": -6.3, "upper_mark_eV": -1.8}, "B 2p": {"electrons_per_atom": 2.6, "centre_eV": -4.92, "lower_mark_eV": -7.6, "upper_mark_eV": -0.9}}, "states_at_the_fermi_level_per_eV_per_atom": 0.57, "mean_states_per_eV_per_atom_in_ranges_from_the_fermi_level": {"−1.5 to 0 eV": 0.34, "−0.3 to 0 eV": 0.41, "0 to 0.3 eV": 0.36, "0 to 1.5 eV": 0.44}, "shares_at_the_fermi_level_percent": {"Pt 5d": 33, "La 5d": 24, "B 2p": 20, "La 4f": 2, "the rest": 21}, "states_at_the_fermi_level_per_eV_per_atom_of_its_element": {"La 5d": 0.69, "La 4f": 0.07, "Pt 5d": 0.31, "B 2p": 0.56}}, "structure": {"cell": {"a": 5.384, "b": 7.273, "c": 9.201}, "sites": [["La", "4e", 0, 0.25, 0.4336], ["Pt", "4a", 0, 0, 0], ["Pt", "8g", 0.25, 0.5552, 0.25], ["B", "4e", 0, 0.25, 0.8603]], "relaxed_in": "r²SCAN", "starting_structure": "a guess, made by putting other elements into another crystal's structure, and relaxing or resizing it with learned potentials"}, "ground_state": {"method": "r²SCAN", "program": "our DFT code", "energy_above_hull_meV_per_atom": 62, "magnetic_order": "none"}, "notes_on_the_results": {"notes": ["Within 1.5 eV of the Fermi level the density of states, per eV and atom and averaged over about 0.1 eV, is highest (0.60) at the lower end of that range. Within 1.5 eV of the Fermi level it is lowest (0.24) at +0.30 eV.", "The remaining notes are on the crystal's structure and ground state.", "The crystal lies 62 meV per atom above another structure of this formula, one built by analogy with a form of PrPt₃B, in space group P4mm."]}, "run_times": {"this_property": ["Our DFT code, r²SCAN single point with density of states (10 atoms, 8×8×8 k-mesh, 15×15×15 k-mesh for the density of states): 70 s on 16 vCPUs (Intel Xeon)."]}}